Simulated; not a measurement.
{"series": "Diffusion of Ti along the Σ9 (114)[1-10] symmetric tilt boundary of metals", "what_changes": "the host", "about": "These values are gathered from the members' own records, and the series may have further members that aren't given here. A pair of members is compared in the methods that have both. The methods disagree on it if two put it in opposite orders, each by more than any stated margin, and it's otherwise too close to tell if one is within that margin. Signs are counted likewise. A percentage is null where the mean size is within the margin. Agreement between methods doesn't show that they're right.", "quantities": [{"quantity": "activation energy in the easiest direction, in eV", "methods_and_checks": ["r²SCAN forms and saddles in the DFT code, from a learned potential's search, with the other methods as single points on those structures, scaled to their own lattices. They're at 0 K, with one defect in a small periodic cell. Each activation energy counts from the lowest state in its own cell, so a boundary that binds the mover can have a higher one than the crystal and still carry more. H, B, C, N and O were made to travel only as interstitials. This sort missed its lab check, of activation energies in metals. Differences between guests in one metal were off by 0.41 eV, or 148% of their measured size. Differences between metals' self-diffusion were off by 0.50 eV, or 54% of their measured size. Most guests' measurements are of the triple product, which includes segregation, and were compared with the route's top over the guest in the perfect crystal. The median of three of our higher-energy boundaries stood for a polycrystal. Each was taken in its easiest direction, though a real polycrystal needs the harder ones too."], "members": [{"member": "Al (fcc)", "r²SCAN": 1.78, "PBEsol": 1.7, "RPBE": 1.55}, {"member": "Cu (fcc)", "note": "For Ti as an interstitial, or on a site beside an interstitial Cu atom, at the boundary: the host can rebuild around it into a structure that is 0.12 eV lower in r²SCAN, at the relaxations' settings. That was set aside, so its forms here are only metastable, and a route through rebuilt ones might have a lower top.", "r²SCAN": 1.5, "PBEsol": 1.64, "RPBE": 1.31}, {"member": "Mo (bcc)", "note": "For Ti as an interstitial, or on a site beside an interstitial Mo atom, at the boundary: its highest hop along [1-10] moves 4 atoms at once, by 7.7 Å in all, in a cell only 8.9 Å wide, so its barrier may depend on that width.", "r²SCAN": 2.67, "PBEsol": 2.5, "RPBE": 2.54}, {"member": "Rh (fcc)", "note": "For Ti as an interstitial, or on a site beside an interstitial Rh atom, at the boundary: the host can rebuild around it into a structure that is 1.10 eV lower in r²SCAN, at the relaxations' settings. That was set aside, so its forms here are only metastable, and a route through rebuilt ones might have a lower top.", "r²SCAN": 2.54, "PBEsol": 2.94, "RPBE": 2.43}, {"member": "W (bcc)", "r²SCAN": 3.17, "PBEsol": 2.95, "RPBE": 3.03}, {"member": "Ir (fcc)", "note": "For Ti as an interstitial, or on a site beside an interstitial Ir atom, at the boundary: the host can rebuild around it into a structure that is 1.35 eV lower in r²SCAN, at the relaxations' settings. That was set aside, so its forms here are only metastable, and a route through rebuilt ones might have a lower top.", "r²SCAN": 2.67, "PBEsol": 2.86, "RPBE": 2.44}], "agreement": {"margin": 0.05, "all methods": {"on_each_member's_sign": {"agree": 6, "disagree": 0}, "on_each_pair's_order": {"agree": 11, "disagree": 3, "too_close_to_tell": 1}}, "PBEsol against r²SCAN": {"on_each_member's_sign": {"agree": 6, "disagree": 0}, "on_each_pair's_order": {"agree": 11, "disagree": 2, "too_close_to_tell": 2}, "mean_difference": 0.0433, "mean_absolute_difference_as_percent_of_the_mean_size": 8.4, "mean_absolute_difference_in_changes_between_members_as_percent_of_their_mean_size": 39.5}, "RPBE against r²SCAN": {"on_each_member's_sign": {"agree": 6, "disagree": 0}, "on_each_pair's_order": {"agree": 13, "disagree": 0, "too_close_to_tell": 2}, "mean_difference": -0.172, "mean_absolute_difference_as_percent_of_the_mean_size": 7.2, "mean_absolute_difference_in_changes_between_members_as_percent_of_their_mean_size": 8.5}}}, {"quantity": "segregation energy of the lowest state, in eV (negative where it's bound)", "methods_and_checks": [{"for": ["Al (fcc)"], "about": "r²SCAN forms and saddles in the DFT code, from a learned potential's search, with the other methods as single points on those structures, scaled to their own lattices. They're at 0 K, with one defect in a small periodic cell. Each activation energy counts from the lowest state in its own cell, so a boundary that binds the mover can have a higher one than the crystal and still carry more. H, B, C, N and O were made to travel only as interstitials. This sort missed its lab check, of activation energies in metals. Differences between guests in one metal were off by 0.41 eV, or 148% of their measured size. Differences between metals' self-diffusion were off by 0.50 eV, or 54% of their measured size. Most guests' measurements are of the triple product, which includes segregation, and were compared with the route's top over the guest in the perfect crystal. The median of three of our higher-energy boundaries stood for a polycrystal. Each was taken in its easiest direction, though a real polycrystal needs the harder ones too. The perfect crystal's energy, from which a segregation energy counts, is corrected to a cell of 256 sites, by r²SCAN's change there, in every method. Ti in Al still feels its images in these cells. "}, {"for": ["Cu (fcc)", "Mo (bcc)", "Rh (fcc)", "W (bcc)", "Ir (fcc)"], "about": "r²SCAN forms and saddles in the DFT code, from a learned potential's search, with the other methods as single points on those structures, scaled to their own lattices. They're at 0 K, with one defect in a small periodic cell. Each activation energy counts from the lowest state in its own cell, so a boundary that binds the mover can have a higher one than the crystal and still carry more. H, B, C, N and O were made to travel only as interstitials. This sort missed its lab check, of activation energies in metals. Differences between guests in one metal were off by 0.41 eV, or 148% of their measured size. Differences between metals' self-diffusion were off by 0.50 eV, or 54% of their measured size. Most guests' measurements are of the triple product, which includes segregation, and were compared with the route's top over the guest in the perfect crystal. The median of three of our higher-energy boundaries stood for a polycrystal. Each was taken in its easiest direction, though a real polycrystal needs the harder ones too."}], "members": [{"member": "Al (fcc)", "r²SCAN": -0.15, "PBEsol": -0.09, "RPBE": -0.08}, {"member": "Cu (fcc)", "note": "For Ti as an interstitial, or on a site beside an interstitial Cu atom, at the boundary: the host can rebuild around it into a structure that is 0.12 eV lower in r²SCAN, at the relaxations' settings. That was set aside, so its forms here are only metastable, and a route through rebuilt ones might have a lower top.", "r²SCAN": -0.42, "PBEsol": -0.41, "RPBE": -0.33}, {"member": "Mo (bcc)", "note": "For Ti as an interstitial, or on a site beside an interstitial Mo atom, at the boundary: its highest hop along [1-10] moves 4 atoms at once, by 7.7 Å in all, in a cell only 8.9 Å wide, so its barrier may depend on that width.", "r²SCAN": -0.25, "PBEsol": -0.2, "RPBE": -0.26}, {"member": "Rh (fcc)", "note": "For Ti as an interstitial, or on a site beside an interstitial Rh atom, at the boundary: the host can rebuild around it into a structure that is 1.10 eV lower in r²SCAN, at the relaxations' settings. That was set aside, so its forms here are only metastable, and a route through rebuilt ones might have a lower top.", "r²SCAN": -0.29, "PBEsol": -0.33, "RPBE": -0.27}, {"member": "W (bcc)", "r²SCAN": -0.48, "PBEsol": -0.37, "RPBE": -0.44}, {"member": "Ir (fcc)", "note": "For Ti as an interstitial, or on a site beside an interstitial Ir atom, at the boundary: the host can rebuild around it into a structure that is 1.35 eV lower in r²SCAN, at the relaxations' settings. That was set aside, so its forms here are only metastable, and a route through rebuilt ones might have a lower top.", "r²SCAN": -0.4, "PBEsol": -0.45, "RPBE": -0.41}], "agreement": {"margin": 0.05, "all methods": {"on_each_member's_sign": {"agree": 6, "disagree": 0}, "on_each_pair's_order": {"agree": 10, "disagree": 1, "too_close_to_tell": 4}}, "PBEsol against r²SCAN": {"on_each_member's_sign": {"agree": 6, "disagree": 0}, "on_each_pair's_order": {"agree": 10, "disagree": 1, "too_close_to_tell": 4}, "mean_difference": 0.0233, "mean_absolute_difference_as_percent_of_the_mean_size": 16.1, "mean_absolute_difference_in_changes_between_members_as_percent_of_their_mean_size": 50.2}, "RPBE against r²SCAN": {"on_each_member's_sign": {"agree": 6, "disagree": 0}, "on_each_pair's_order": {"agree": 12, "disagree": 0, "too_close_to_tell": 3}, "mean_difference": 0.0333, "mean_absolute_difference_as_percent_of_the_mean_size": 12.1, "mean_absolute_difference_in_changes_between_members_as_percent_of_their_mean_size": 33.5}}}, {"quantity": "activation energy in the easiest direction less the perfect crystal's, in eV", "methods_and_checks": ["r²SCAN forms and saddles in the DFT code, from a learned potential's search, with the other methods as single points on those structures, scaled to their own lattices. They're at 0 K, with one defect in a small periodic cell. Each activation energy counts from the lowest state in its own cell, so a boundary that binds the mover can have a higher one than the crystal and still carry more. H, B, C, N and O were made to travel only as interstitials. This sort missed its lab check, of activation energies in metals. Differences between guests in one metal were off by 0.41 eV, or 148% of their measured size. Differences between metals' self-diffusion were off by 0.50 eV, or 54% of their measured size. Most guests' measurements are of the triple product, which includes segregation, and were compared with the route's top over the guest in the perfect crystal. The median of three of our higher-energy boundaries stood for a polycrystal. Each was taken in its easiest direction, though a real polycrystal needs the harder ones too."], "members": [{"member": "Al (fcc)", "r²SCAN": -0.54, "PBEsol": -0.57, "RPBE": -0.51}, {"member": "Cu (fcc)", "note": "For Ti as an interstitial, or on a site beside an interstitial Cu atom, at the boundary: the host can rebuild around it into a structure that is 0.12 eV lower in r²SCAN, at the relaxations' settings. That was set aside, so its forms here are only metastable, and a route through rebuilt ones might have a lower top.", "r²SCAN": -0.37, "PBEsol": -0.33, "RPBE": -0.31}, {"member": "Mo (bcc)", "note": "For Ti as an interstitial, or on a site beside an interstitial Mo atom, at the boundary: its highest hop along [1-10] moves 4 atoms at once, by 7.7 Å in all, in a cell only 8.9 Å wide, so its barrier may depend on that width.", "r²SCAN": -1.89, "PBEsol": -1.89, "RPBE": -1.55}, {"member": "Rh (fcc)", "note": "For Ti as an interstitial, or on a site beside an interstitial Rh atom, at the boundary: the host can rebuild around it into a structure that is 1.10 eV lower in r²SCAN, at the relaxations' settings. That was set aside, so its forms here are only metastable, and a route through rebuilt ones might have a lower top.", "r²SCAN": -1.19, "PBEsol": -1.13, "RPBE": -1.03}, {"member": "W (bcc)", "r²SCAN": -2.4, "PBEsol": -2.34, "RPBE": -1.94}, {"member": "Ir (fcc)", "note": "For Ti as an interstitial, or on a site beside an interstitial Ir atom, at the boundary: the host can rebuild around it into a structure that is 1.35 eV lower in r²SCAN, at the relaxations' settings. That was set aside, so its forms here are only metastable, and a route through rebuilt ones might have a lower top.", "r²SCAN": -1.77, "PBEsol": -1.93, "RPBE": -1.71}], "agreement": {"margin": 0.05, "all methods": {"on_each_member's_sign": {"agree": 6, "disagree": 0}, "on_each_pair's_order": {"agree": 14, "disagree": 1}}, "PBEsol against r²SCAN": {"on_each_member's_sign": {"agree": 6, "disagree": 0}, "on_each_pair's_order": {"agree": 14, "disagree": 0, "too_close_to_tell": 1}, "mean_difference": -0.005, "mean_absolute_difference_as_percent_of_the_mean_size": 4.3, "mean_absolute_difference_in_changes_between_members_as_percent_of_their_mean_size": 9.5}, "RPBE against r²SCAN": {"on_each_member's_sign": {"agree": 6, "disagree": 0}, "on_each_pair's_order": {"agree": 14, "disagree": 1}, "mean_difference": 0.185, "mean_absolute_difference_as_percent_of_the_mean_size": 13.6, "mean_absolute_difference_in_changes_between_members_as_percent_of_their_mean_size": 20.9}}}, {"quantity": "activation energy of that mover's dilute flux in the easiest direction less the perfect crystal's, in eV (with the segregation energy counted)", "methods_and_checks": [{"for": ["Al (fcc)"], "about": "r²SCAN forms and saddles in the DFT code, from a learned potential's search, with the other methods as single points on those structures, scaled to their own lattices. They're at 0 K, with one defect in a small periodic cell. Each activation energy counts from the lowest state in its own cell, so a boundary that binds the mover can have a higher one than the crystal and still carry more. H, B, C, N and O were made to travel only as interstitials. This sort missed its lab check, of activation energies in metals. Differences between guests in one metal were off by 0.41 eV, or 148% of their measured size. Differences between metals' self-diffusion were off by 0.50 eV, or 54% of their measured size. Most guests' measurements are of the triple product, which includes segregation, and were compared with the route's top over the guest in the perfect crystal. The median of three of our higher-energy boundaries stood for a polycrystal. Each was taken in its easiest direction, though a real polycrystal needs the harder ones too. The perfect crystal's energy, from which a segregation energy counts, is corrected to a cell of 256 sites, by r²SCAN's change there, in every method. Ti in Al still feels its images in these cells. "}, {"for": ["Cu (fcc)", "Mo (bcc)", "Rh (fcc)", "W (bcc)", "Ir (fcc)"], "about": "r²SCAN forms and saddles in the DFT code, from a learned potential's search, with the other methods as single points on those structures, scaled to their own lattices. They're at 0 K, with one defect in a small periodic cell. Each activation energy counts from the lowest state in its own cell, so a boundary that binds the mover can have a higher one than the crystal and still carry more. H, B, C, N and O were made to travel only as interstitials. This sort missed its lab check, of activation energies in metals. Differences between guests in one metal were off by 0.41 eV, or 148% of their measured size. Differences between metals' self-diffusion were off by 0.50 eV, or 54% of their measured size. Most guests' measurements are of the triple product, which includes segregation, and were compared with the route's top over the guest in the perfect crystal. The median of three of our higher-energy boundaries stood for a polycrystal. Each was taken in its easiest direction, though a real polycrystal needs the harder ones too."}], "members": [{"member": "Al (fcc)", "r²SCAN": -0.69, "PBEsol": -0.66, "RPBE": -0.59}, {"member": "Cu (fcc)", "note": "For Ti as an interstitial, or on a site beside an interstitial Cu atom, at the boundary: the host can rebuild around it into a structure that is 0.12 eV lower in r²SCAN, at the relaxations' settings. That was set aside, so its forms here are only metastable, and a route through rebuilt ones might have a lower top.", "r²SCAN": -0.79, "PBEsol": -0.75, "RPBE": -0.64}, {"member": "Mo (bcc)", "note": "For Ti as an interstitial, or on a site beside an interstitial Mo atom, at the boundary: its highest hop along [1-10] moves 4 atoms at once, by 7.7 Å in all, in a cell only 8.9 Å wide, so its barrier may depend on that width.", "r²SCAN": -2.14, "PBEsol": -2.09, "RPBE": -1.81}, {"member": "Rh (fcc)", "note": "For Ti as an interstitial, or on a site beside an interstitial Rh atom, at the boundary: the host can rebuild around it into a structure that is 1.10 eV lower in r²SCAN, at the relaxations' settings. That was set aside, so its forms here are only metastable, and a route through rebuilt ones might have a lower top.", "r²SCAN": -1.48, "PBEsol": -1.46, "RPBE": -1.3}, {"member": "W (bcc)", "r²SCAN": -2.88, "PBEsol": -2.71, "RPBE": -2.39}, {"member": "Ir (fcc)", "note": "For Ti as an interstitial, or on a site beside an interstitial Ir atom, at the boundary: the host can rebuild around it into a structure that is 1.35 eV lower in r²SCAN, at the relaxations' settings. That was set aside, so its forms here are only metastable, and a route through rebuilt ones might have a lower top.", "r²SCAN": -2.17, "PBEsol": -2.38, "RPBE": -2.12}], "agreement": {"margin": 0.05, "all methods": {"on_each_member's_sign": {"agree": 6, "disagree": 0}, "on_each_pair's_order": {"agree": 13, "disagree": 0, "too_close_to_tell": 2}}, "PBEsol against r²SCAN": {"on_each_member's_sign": {"agree": 6, "disagree": 0}, "on_each_pair's_order": {"agree": 14, "disagree": 0, "too_close_to_tell": 1}, "mean_difference": 0.0167, "mean_absolute_difference_as_percent_of_the_mean_size": 5.1, "mean_absolute_difference_in_changes_between_members_as_percent_of_their_mean_size": 12.7}, "RPBE against r²SCAN": {"on_each_member's_sign": {"agree": 6, "disagree": 0}, "on_each_pair's_order": {"agree": 13, "disagree": 0, "too_close_to_tell": 2}, "mean_difference": 0.217, "mean_absolute_difference_as_percent_of_the_mean_size": 12.8, "mean_absolute_difference_in_changes_between_members_as_percent_of_their_mean_size": 18.5}}}]}